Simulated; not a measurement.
{"reaction": "B(CH3)3 + HCl → BCl(CH3)2 + CH4", "what": "Protolysis in the gas: the Cl of HCl takes the place of CH3 on B, and that leaves with its H.", "about": "One reaction of two uncharged molecules in the gas. The first is a precursor for atomic layer or chemical vapour deposition, a fragment of one or the product of its earlier exchanges, and the other a co-reactant, etchant, by-product or radical that it may meet. Such reactions run where doses overlap, and are only analogues of those on a surface. The reaction was listed by rule, so the same pair may react faster in another way, and its molecules may never have been made. Each is taken as a monomer, though some, such as BH3 and many of Al's, dimerise. Formulas show which atoms are joined, and no multiple bonds.", "method": {"program": "PySCF 2.15.1, in Gaussian basis sets with density fitting. Elements beyond Kr have scalar-relativistic core potentials, and lighter ones no relativity.", "search": "The learned potential OrbMol-v2 searched each molecule's shapes, conformers and spins. It sought the path from random guesses with the bonds half made, and by drawing the free molecules together, and followed each saddle down on both sides. Isomers of one complex are taken to interconvert freely.", "structures": "The lowest few forms of each molecule and the lowest path's saddles were relaxed in ωB97X-D3(BJ), in def2-TZVP with def2-SVP on C and H. So were that path's intermediates, and the reactants' complex and the deepest one where the potential binds them by over 34 kJ/mol, in one whole spin. That functional also gave the harmonic vibrations (by finite differences), the dipoles, the Mayer bond orders and the Hirshfeld charges, whose free atoms are spherical, spin-restricted Hartree–Fock ones.", "energies": "Single points on those structures in def2-TZVPD, with no counterpoise correction. ωB97M-V is the main method, and each molecule has the spin that is lowest in it. Open shells are unrestricted, and so is a singlet saddle, pair's complex or molecule with a partly filled d shell, where ωB97X-D3(BJ) finds that lower. Those states were tested for stability only in that functional, from which the others start. The d⁰ molecules of Cr, Ru and Os were tested too, unless a doubt says otherwise, but are taken as open shells only where all four functionals prefer that by 8 kJ/mol or more, since exact exchange favours it. Other singlet molecules are restricted and untested. r²SCAN has no exact exchange, and usually puts barriers too low. Spin–orbit coupling is left out, but for the levels of free O, OH and halogen atoms, which are from separate first-order PBE0 runs in our DFT code.", "CCSD(T)": "On restricted Hartree–Fock orbitals with a frozen core, in def2-TZVPP, plus MP2's change on going to def2-QZVPP. It isn't extrapolated to a complete basis. Transition metals' outer s and p shells, and the d shells of Ga to Br and In to I, are correlated in these valence bases with no counterpoise correction, which overbinds their saddles and complexes (by up to 26 kJ/mol, or 39%, in a few tests in MP2).", "thermal_terms": "Ideal gases at 1 bar, of rigid rotors with unscaled harmonic vibrations, each in one conformer. The entropy of modes under about 100 cm⁻¹ is damped by Grimme's formula. All the methods share these terms.", "rates": "Transition-state theory from the free reactants over each saddle, with Eckart's tunnelling. That is in series with their meeting, as hard spheres 5 Å across, and with the products' parting, by detailed balance with such a meeting (or for a single product, with its falling apart at kT/h). They're forward rates, in the limit of high pressure, with any complex in a steady state. An error of 10 kJ/mol changes one eightfold at 300 °C. The shared entropies' error can be tenfold too, and isn't in the spread."}, "known_errors": ["Against measurements on small molecules, ωB97M-V missed three of our five marks. Its reaction enthalpies are off by 7 kJ/mol on average (8%) in 27 cases with no transition metal, which passed, and by 20 (24%) in 14 with one, which missed. Its 16 rates of abstraction are off threefold on average, which passed. Its 12 other rates are off twentyfold, and their changes between like cases by 106%, which missed. The worst are its only two of transition metals: Ti(NMe2)4 with NH3 is ten million times too slow, for no known reason, and Fe(CO)4 with H2, which changes spin, 20,000 times too fast. Its 20 activation energies are off by 7 kJ/mol (42%), which missed. In that order CCSD(T), which lacks that Ti case, is off by 6%, 16%, elevenfold, eightfold and 21%. Four more cases have no calculated rate. Nearly all the rates are of silanes and germanes, and none is of Mo, W, Ru, Rh or Ir, nor of an exchange between centres, a silylation, an addition to an oxo or a transfer of O.", "In 47 random cases with a rate, most of them small, a separate search from other random starts gave one over ten times higher in 1 (2%), by 300,000 times, and over ten times lower in 2.", "DFT refines only the potential's lowest saddle for a stage, unless that fails. "], "molecules": {"B(CH3)3": {"spin": "singlet", "reacting_bonds": ["B–C 1.58 Å, order 1.19"], "charges_e": ["B +0.20"], "dipole_D": 0.02, "symmetry_number": 6}, "HCl": {"spin": "singlet", "reacting_bonds": ["H–Cl 1.28 Å, order 0.99"], "dipole_D": 1.26, "symmetry_number": 1}, "BCl(CH3)2": {"spin": "singlet", "reacting_bonds": ["B–Cl 1.78 Å, order 1.27"], "charges_e": ["B +0.20"], "dipole_D": 1.7, "symmetry_number": 2}, "CH4": {"spin": "singlet", "reacting_bonds": ["H–C 1.10 Å, order 1.00"], "dipole_D": 0.0, "symmetry_number": 12}}, "reaction_enthalpy_at_298_K_kJ_mol": {"ωB97M-V": -97.1, "PW6B95-D3(BJ)": -102.1, "PBE0-D3(BJ)": -97.8, "r²SCAN-D4": -101.5, "CCSD(T)": -97.4, "range": "5.0 kJ/mol, 5% of their mean size", "signs": "agree"}, "of_which_zero_point_kJ_mol": 8.4, "reaction_entropy_at_298_K_J_mol_K": 1.5, "ωB97M-V_reaction_free_energy_at_1_bar_kJ_mol": {"100 °C": -97.9, "200 °C": -98.3, "300 °C": -98.7, "400 °C": -98.9}, "paths": [{"whole_spin": "singlet", "tries": 128, "path": "The lowest found. A lower one may exist.", "stages": [{"saddle_between": "the reactants' complex and the products' complex, by descents on the potential, whose saddle is like this one", "imaginary_mode_cm-1": "1002i", "enthalpy_over_the_free_reactants_at_298_K_kJ_mol": {"ωB97M-V": 76.6, "PW6B95-D3(BJ)": 71.1, "PBE0-D3(BJ)": 57.9, "r²SCAN-D4": 54.4, "CCSD(T)": 79.6, "range": "25.2 kJ/mol, 37% of their mean size", "signs": "agree"}, "of_which_zero_point_kJ_mol": 7.3, "entropy_at_298_K_J_mol_K": -156.0, "parting": ["B–C 1.73 Å, order 0.81", "H–Cl 1.54 Å, order 0.48"], "forming": ["B–Cl 2.23 Å, order 0.56", "H–C 1.41 Å, order 0.33"], "other_bonds_between_the_two": ["B–H 1.48 Å, order 0.16"], "charge_on_the_first_reactants_atoms_e": 0.04, "structure_Å": "C 0.00 0.00 0.00; H 0.75 0.53 0.60; H -0.86 0.68 -0.14; H -0.35 -0.86 0.60; B 0.62 -0.53 -1.35; C 1.94 -1.39 -1.43; H 1.76 -2.37 -0.95; H 2.29 -1.57 -2.46; H 2.76 -0.91 -0.87; C -0.58 -1.07 -2.47; H -1.53 -0.52 -2.53; H -0.27 -1.43 -3.45; H -0.76 -1.95 -1.84; Cl 1.12 1.33 -2.49; H 0.17 0.12 -2.60"}]}], "rates": {"°C": [100, 200, 300, 400], "log10_rate_constant_cm3_per_molecule_and_s": {"ωB97M-V": [-24.9, -22.4, -20.8, -19.6], "PW6B95-D3(BJ)": [-24.1, -21.8, -20.3, -19.1], "PBE0-D3(BJ)": [-22.3, -20.4, -19.1, -18.1], "r²SCAN-D4": [-21.8, -20.0, -18.8, -17.9], "CCSD(T)": [-25.3, -22.8, -21.1, -19.8], "range": [3.5, 2.8, 2.3, 1.9]}, "ωB97M-V_log10_chance_per_collision": [-15.5, -13.2, -11.5, -10.4], "ωB97M-V_limited_at_300_°C_by": "a saddle", "ωB97M-V_tunnelling_factor_at_the_highest_saddle": [2.0, 1.5, 1.3, 1.2]}, "run_times": ["search over shapes, conformers and spins, with the learned potential OrbMol-v2, 4 runs (2 to 13 atoms): 9 to 24 s each on 4 vCPUs (AMD EPYC, Intel Xeon).", "ωB97X-D3(BJ) relaxations and vibrations, and single points in four functionals, in PySCF, 4 runs (2 to 13 atoms): 8 to 238 s each on 4 vCPUs (AMD EPYC).", "search for a reaction's path, with the learned potential OrbMol-v2, 2 runs (15 atoms): 272 to 306 s each on 16 vCPUs (AMD EPYC).", "ωB97X-D3(BJ) saddle search and vibrations, and single points in four functionals, in PySCF (15 atoms): 292 s on 8 vCPUs (AMD EPYC).", "CCSD(T) in a triple-zeta basis, and MP2 in that and a quadruple-zeta one, in PySCF (15 atoms): 641 s on 16 vCPUs (AMD EPYC).", "CCSD(T) in a triple-zeta basis, and MP2 in that and a quadruple-zeta one, in PySCF, 2 runs (10 to 13 atoms): 216 to 343 s each on 8 vCPUs (AMD EPYC).", "CCSD(T) in a triple-zeta basis, and MP2 in that and a quadruple-zeta one, in PySCF, 2 runs (2 to 5 atoms): 4 to 7 s each on 4 vCPUs (AMD EPYC)."]}